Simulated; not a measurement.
{"series": "Diffusion of Cu in place of Co, with one Co vacancy, along interfaces of CoSi2 (fluorite)", "what_changes": "the liner or cap", "about": "These values are gathered from the members' own records, and the series may have further members that aren't given here. A pair of members is compared in the methods that have both. The methods disagree on it if two put it in opposite orders, each by more than any stated margin, and it's otherwise too close to tell if one is within that margin. Signs are counted likewise. A percentage is null where the mean size is within the margin. Agreement between methods doesn't show that they're right.", "quantities": [{"quantity": "migration barrier in the easiest direction, in eV", "methods_and_checks": ["r²SCAN forms and saddles in the DFT code, from a learned potential's search, with the other methods as single points on those structures, scaled to their own lattices. They're at 0 K, with one defect in a small periodic cell. Each migration barrier counts from the lowest state in its own cell, so an interface that binds the mover can have a higher one than the crystal and still carry more. A migration barrier leaves out the cost of forming the defect. Antisites weren't sought beside a guest, while one of the host's own defects stands for any small group that was found with that atom less or more. Guests weren't tried inside the liner or cap. This sort missed its lab check, of activation energies along wires' interfaces. Differences between liners or caps were off by 0.39 eV, or 128% of their measured size. Real liners and caps are often amorphous, and ours are crystals. "], "members": [{"member": "coincidence interface of Si-terminated CoSi2(111) with Si-terminated 3C-SiC(111)", "note": "For Cu in place of Co, with one Co vacancy, at the interface: at its highest point in either direction the two sides have sheared by 0.4 Å, which one defect couldn't do to a wide interface, so that barrier may depend on the cell's width. For Cu in place of Co, with one Co vacancy, at the interface: the final single point at its highest point along [-101] is magnetic, which lowers it by 0.07 eV in r²SCAN, and it wasn't relaxed in that state. At the interface a lone Co vacancy's lowest route passes through antisites in r²SCAN. Those weren't sought systematically beside the guest, so the guest's barrier may be too high, and its values don't compare with that vacancy's.", "r²SCAN": 3.26, "PBEsol": 3.08, "RPBE": 2.99}, {"member": "coincidence interface of Si-terminated CoSi2(111) with β-Si3N4(0001)", "note": "For Cu in place of Co, with one Co vacancy, at the interface: its route along [-101] passes a form with an atom on another element's site, and such routes weren't sought systematically. This cell is only 7.5 Å wide, so its energies depend on the coverage. ", "r²SCAN": 3.47, "PBEsol": 3.15, "RPBE": 2.97}], "agreement": {"margin": 0.05, "all methods": {"on_each_member's_sign": {"agree": 2, "disagree": 0}, "on_each_pair's_order": {"agree": 0, "disagree": 0, "too_close_to_tell": 1}}, "PBEsol against r²SCAN": {"on_each_member's_sign": {"agree": 2, "disagree": 0}, "on_each_pair's_order": {"agree": 1, "disagree": 0}, "mean_difference": -0.25, "mean_absolute_difference_as_percent_of_the_mean_size": 7.4, "mean_absolute_difference_in_changes_between_members_as_percent_of_their_mean_size": 66.7}, "RPBE against r²SCAN": {"on_each_member's_sign": {"agree": 2, "disagree": 0}, "on_each_pair's_order": {"agree": 0, "disagree": 0, "too_close_to_tell": 1}, "mean_difference": -0.385, "mean_absolute_difference_as_percent_of_the_mean_size": 11.4, "mean_absolute_difference_in_changes_between_members_as_percent_of_their_mean_size": 109.5}}}, {"quantity": "segregation energy of the lowest state, in eV (negative where it's bound)", "methods_and_checks": ["r²SCAN forms and saddles in the DFT code, from a learned potential's search, with the other methods as single points on those structures, scaled to their own lattices. They're at 0 K, with one defect in a small periodic cell. Each migration barrier counts from the lowest state in its own cell, so an interface that binds the mover can have a higher one than the crystal and still carry more. A migration barrier leaves out the cost of forming the defect. Antisites weren't sought beside a guest, while one of the host's own defects stands for any small group that was found with that atom less or more. Guests weren't tried inside the liner or cap. This sort missed its lab check, of activation energies along wires' interfaces. Differences between liners or caps were off by 0.39 eV, or 128% of their measured size. Real liners and caps are often amorphous, and ours are crystals. "], "members": [{"member": "coincidence interface of Si-terminated CoSi2(111) with Si-terminated 3C-SiC(111)", "note": "For Cu in place of Co, with one Co vacancy, at the interface: at its highest point in either direction the two sides have sheared by 0.4 Å, which one defect couldn't do to a wide interface, so that barrier may depend on the cell's width. For Cu in place of Co, with one Co vacancy, at the interface: the final single point at its highest point along [-101] is magnetic, which lowers it by 0.07 eV in r²SCAN, and it wasn't relaxed in that state. For Cu in place of Co, with one Co vacancy, in the perfect crystal: its route in any direction passes a form with an atom on another element's site, and such routes weren't sought systematically. At the interface a lone Co vacancy's lowest route passes through antisites in r²SCAN. Those weren't sought systematically beside the guest, so the guest's barrier may be too high, and its values don't compare with that vacancy's.", "r²SCAN": -1.18, "PBEsol": -1.13, "RPBE": -1.23}, {"member": "coincidence interface of Si-terminated CoSi2(111) with β-Si3N4(0001)", "note": "For Cu in place of Co, with one Co vacancy, at the interface: its route along [-101] passes a form with an atom on another element's site, and such routes weren't sought systematically. For Cu in place of Co, with one Co vacancy, in the perfect crystal: its route in any direction passes a form with an atom on another element's site, and such routes weren't sought systematically. This cell is only 7.5 Å wide, so its energies depend on the coverage. ", "r²SCAN": -0.37, "PBEsol": -0.32, "RPBE": -0.32}], "agreement": {"margin": 0.05, "all methods": {"on_each_member's_sign": {"agree": 2, "disagree": 0}, "on_each_pair's_order": {"agree": 1, "disagree": 0}}, "PBEsol against r²SCAN": {"on_each_member's_sign": {"agree": 2, "disagree": 0}, "on_each_pair's_order": {"agree": 1, "disagree": 0}, "mean_difference": 0.05, "mean_absolute_difference_as_percent_of_the_mean_size": 6.5, "mean_absolute_difference_in_changes_between_members_as_percent_of_their_mean_size": 0.0}, "RPBE against r²SCAN": {"on_each_member's_sign": {"agree": 2, "disagree": 0}, "on_each_pair's_order": {"agree": 1, "disagree": 0}, "mean_difference": 0.0, "mean_absolute_difference_as_percent_of_the_mean_size": 6.5, "mean_absolute_difference_in_changes_between_members_as_percent_of_their_mean_size": 12.3}}}, {"quantity": "migration barrier in the easiest direction less the perfect crystal's, in eV", "methods_and_checks": ["r²SCAN forms and saddles in the DFT code, from a learned potential's search, with the other methods as single points on those structures, scaled to their own lattices. They're at 0 K, with one defect in a small periodic cell. Each migration barrier counts from the lowest state in its own cell, so an interface that binds the mover can have a higher one than the crystal and still carry more. A migration barrier leaves out the cost of forming the defect. Antisites weren't sought beside a guest, while one of the host's own defects stands for any small group that was found with that atom less or more. Guests weren't tried inside the liner or cap. This sort missed its lab check, of activation energies along wires' interfaces. Differences between liners or caps were off by 0.39 eV, or 128% of their measured size. Real liners and caps are often amorphous, and ours are crystals. "], "members": [{"member": "coincidence interface of Si-terminated CoSi2(111) with Si-terminated 3C-SiC(111)", "note": "For Cu in place of Co, with one Co vacancy, at the interface: at its highest point in either direction the two sides have sheared by 0.4 Å, which one defect couldn't do to a wide interface, so that barrier may depend on the cell's width. For Cu in place of Co, with one Co vacancy, at the interface: the final single point at its highest point along [-101] is magnetic, which lowers it by 0.07 eV in r²SCAN, and it wasn't relaxed in that state. For Cu in place of Co, with one Co vacancy, in the perfect crystal: its route in any direction passes a form with an atom on another element's site, and such routes weren't sought systematically. At the interface a lone Co vacancy's lowest route passes through antisites in r²SCAN. Those weren't sought systematically beside the guest, so the guest's barrier may be too high, and its values don't compare with that vacancy's.", "r²SCAN": 0.57, "PBEsol": 0.57, "RPBE": 0.84}, {"member": "coincidence interface of Si-terminated CoSi2(111) with β-Si3N4(0001)", "note": "For Cu in place of Co, with one Co vacancy, at the interface: its route along [-101] passes a form with an atom on another element's site, and such routes weren't sought systematically. For Cu in place of Co, with one Co vacancy, in the perfect crystal: its route in any direction passes a form with an atom on another element's site, and such routes weren't sought systematically. This cell is only 7.5 Å wide, so its energies depend on the coverage. ", "r²SCAN": 0.79, "PBEsol": 0.64, "RPBE": 0.82}], "agreement": {"margin": 0.05, "all methods": {"on_each_member's_sign": {"agree": 2, "disagree": 0}, "on_each_pair's_order": {"agree": 0, "disagree": 0, "too_close_to_tell": 1}}, "PBEsol against r²SCAN": {"on_each_member's_sign": {"agree": 2, "disagree": 0}, "on_each_pair's_order": {"agree": 1, "disagree": 0}, "mean_difference": -0.075, "mean_absolute_difference_as_percent_of_the_mean_size": 11.0, "mean_absolute_difference_in_changes_between_members_as_percent_of_their_mean_size": 68.2}, "RPBE against r²SCAN": {"on_each_member's_sign": {"agree": 2, "disagree": 0}, "on_each_pair's_order": {"agree": 0, "disagree": 0, "too_close_to_tell": 1}, "mean_difference": 0.15, "mean_absolute_difference_as_percent_of_the_mean_size": 22.1, "mean_absolute_difference_in_changes_between_members_as_percent_of_their_mean_size": 109.1}}}, {"quantity": "activation energy of that mover's dilute flux in the easiest direction less the perfect crystal's, in eV (with the segregation energy counted)", "methods_and_checks": ["r²SCAN forms and saddles in the DFT code, from a learned potential's search, with the other methods as single points on those structures, scaled to their own lattices. They're at 0 K, with one defect in a small periodic cell. Each migration barrier counts from the lowest state in its own cell, so an interface that binds the mover can have a higher one than the crystal and still carry more. A migration barrier leaves out the cost of forming the defect. Antisites weren't sought beside a guest, while one of the host's own defects stands for any small group that was found with that atom less or more. Guests weren't tried inside the liner or cap. This sort missed its lab check, of activation energies along wires' interfaces. Differences between liners or caps were off by 0.39 eV, or 128% of their measured size. Real liners and caps are often amorphous, and ours are crystals. "], "members": [{"member": "coincidence interface of Si-terminated CoSi2(111) with Si-terminated 3C-SiC(111)", "note": "For Cu in place of Co, with one Co vacancy, at the interface: at its highest point in either direction the two sides have sheared by 0.4 Å, which one defect couldn't do to a wide interface, so that barrier may depend on the cell's width. For Cu in place of Co, with one Co vacancy, at the interface: the final single point at its highest point along [-101] is magnetic, which lowers it by 0.07 eV in r²SCAN, and it wasn't relaxed in that state. For Cu in place of Co, with one Co vacancy, in the perfect crystal: its route in any direction passes a form with an atom on another element's site, and such routes weren't sought systematically. At the interface a lone Co vacancy's lowest route passes through antisites in r²SCAN. Those weren't sought systematically beside the guest, so the guest's barrier may be too high, and its values don't compare with that vacancy's.", "r²SCAN": -0.61, "PBEsol": -0.57, "RPBE": -0.39}, {"member": "coincidence interface of Si-terminated CoSi2(111) with β-Si3N4(0001)", "note": "For Cu in place of Co, with one Co vacancy, at the interface: its route along [-101] passes a form with an atom on another element's site, and such routes weren't sought systematically. For Cu in place of Co, with one Co vacancy, in the perfect crystal: its route in any direction passes a form with an atom on another element's site, and such routes weren't sought systematically. This cell is only 7.5 Å wide, so its energies depend on the coverage. ", "r²SCAN": 0.42, "PBEsol": 0.32, "RPBE": 0.5}], "agreement": {"margin": 0.05, "all methods": {"on_each_member's_sign": {"agree": 2, "disagree": 0}, "on_each_pair's_order": {"agree": 1, "disagree": 0}}, "PBEsol against r²SCAN": {"on_each_member's_sign": {"agree": 2, "disagree": 0}, "on_each_pair's_order": {"agree": 1, "disagree": 0}, "mean_difference": -0.03, "mean_absolute_difference_as_percent_of_the_mean_size": 13.6, "mean_absolute_difference_in_changes_between_members_as_percent_of_their_mean_size": 13.6}, "RPBE against r²SCAN": {"on_each_member's_sign": {"agree": 2, "disagree": 0}, "on_each_pair's_order": {"agree": 1, "disagree": 0}, "mean_difference": 0.15, "mean_absolute_difference_as_percent_of_the_mean_size": 29.1, "mean_absolute_difference_in_changes_between_members_as_percent_of_their_mean_size": 13.6}}}]}